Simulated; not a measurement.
{"material": "P6₃/mmc Ti₂AlC(0001) on Fm-3m CaF₂(111)", "family": "metals on semiconductors and insulators", "design": {"substrate": "CaF2", "film": "Ti2AlC", "fit": 1}, "method": "One abrupt interface between two stoichiometric slabs in vacuum, at 0 K, with the film strained to the substrate. Indices are on the axes of each space group's standard setting. Each crystal was relaxed beforehand in r²SCAN+rVV10 in VASP. The learned potential PET-MAD ranked its faces and endings, and with D3 chose the arrangement, and but for magnetic metals and some other magnets set the film's thinning and inner displacements and each slab's far face, which DFT holds as they are. r²SCAN+rVV10 in our DFT code (PAW, 480 eV, dipole correction) relaxed up to 6 Å on each side of the interface, and the same atoms of each slab alone, for up to three pairs of endings. The values are those of the pair with the highest work of separation less the cost of its two cuts, which is the potential's less what the bare slabs gain in DFT. Band edges are those of the unstrained bulk crystals in HSE06, plus any spin–orbit shift from r²SCAN in VASP, lined up by the atoms' potentials in each slab's middle, and followed to the interface along any field there.", "check_against_measurements": {"summary": "The barriers were compared with published measurements on 249 pairs, whatever face was measured and with a pair's two barriers related by its measured gap, and were 0.45 eV off for electrons and 0.53 for holes (root mean square), with the largest misses on wide gaps. Their differences between two substrates under one metal beat predicting none, though for electrons only narrowly without the gaps of over 5 eV, but those between two metals on one substrate didn't: they were 0.44 eV off against 0.38, though 70% of those measured at 0.2 eV or more had the right sign. The works were compared with those of 62 pairs, mostly from liquid drops on ceramics or glass and then raised by 28% (the median by which the solid metals' calculated surface energies exceed their liquids' measured surface tensions), and were 0.76 J/m² too high on average, most of all on nitrides, SiC and diamond, and their differences were worse than predicting none (1.04 against 0.54 J/m²). The dipole is unchecked. Where two metals' barriers were calculated to differ by 0.65 eV or more, the measured difference was typically a third of that, so a ranking of metals is the calculation's, and may not hold in real contacts. The 25 electron barriers that were calculated at 0.6 eV or less, with 1.5 eV or more for holes, were 0.5 eV too low on average. About a fifth of the library was added after this comparison: most of its magnets, ordered alloys and semimetals, every crystal of over 24 atoms, and those with Pr, Nd or a noble gas. Eleven electron barriers with those metals, seven of them Cr's, were then 0.77 eV off, or 0.43 without Cr on BN, which was 2.2 eV too low. Three more were stopped unfinished.", "properties": {"electron barrier": {"bar": "missed, with an error in a change of substrate of 0.63 eV, against a bar of 0.40 and 1.31 for predicting no change", "least_change_taken_as_resolved": "0.65 eV"}, "hole barrier": {"bar": "missed, with an error in a change of substrate of 0.80 eV, against a bar of 0.40 and 1.71 for predicting no change", "least_change_taken_as_resolved": "0.8 eV"}}, "failed": {"a barrier's change between two metals on one substrate": "an error of 0.44 eV, against a bar of 0.40 and 0.38 for predicting no change", "work of separation": "an error in a change of 1.04 J/m², against a bar of 0.45 and 0.54 for predicting no change"}}, "known_limit": "Against measurements of liquid metals on crystals with a gap, this method's works of separation did worse than predicting no change. They are those of ideal, clean faces, and can be many times the measured ones, above all on diamond, SiC and nitrides. Our DFT code often warns that a k-mesh, which is shifted off Γ, lacks the crystal's symmetry. For 107 bulk crystals with that warning, the HSE06 gaps were within 0.1 eV of VASP's. Its effect on the slabs is untested.", "warnings": ["Nothing tests how far the two crystals would react in time, or whether this interface could be grown. Other faces, endings or oxygen contents can give very different values."], "caution": "Some of these results are doubtful; see the notes after them.", "substrate": {"formula": "CaF2", "space_group": "Fm-3m", "lattice_lengths_A": [5.427, 5.427, 5.427], "face": "(111)", "cells_in_the_ending": 1, "outer_planes_before_relaxing": "F, Ca at 0.8 Å, F at 1.6 Å", "on_the_relaxed_bare_face": "each element's outermost atom lies at a depth of 0.0 Å for F and 0.8 Å for Ca", "hse06_gap_eV": 9.49, "r2scan_rvv10_gap_without_spin_orbit_coupling_eV": 7.94, "spin_orbit_coupling_included": false, "bare_ionisation_energy_eV": 9.65, "bare_electron_affinity_eV": 0.16}, "film": {"formula": "Ti2AlC", "space_group": "P6_3/mmc", "lattice_lengths_A": [3.052, 3.052, 13.682], "face": "(0001)", "cells_in_the_ending": 1, "outer_planes_before_relaxing": "Ti, C at 1.1 Å, Ti at 2.3 Å", "on_the_relaxed_bare_face": "each element's outermost atom lies at a depth of 0.0 Å for Ti, 1.2 Å for C and 4.7 Å for Al", "note": "The lattice lengths are the unstrained crystal's, and the bare levels the strained film's.", "bare_work_function_eV": 4.71}, "fit": "7 cells of Ti₂AlC(0001) on 4 of CaF₂(111), with [41-50] along [10-1], in 51.0 Å² and 128 atoms; the film is strained by −5.0% and −5.0% in the plane and +2.6% along its normal", "values": {"electron_barrier_eV": 2.12, "hole_barrier_eV": 7.37, "work_of_separation_J_per_m2": 0.99, "shortest_distance_across_A": 2.23, "interface_dipole_eV": 2.43}, "standard_errors": {}, "definitions": {"electron_barrier_eV": "The substrate's conduction edge less the Fermi level.", "hole_barrier_eV": "The Fermi level less the substrate's valence edge.", "work_of_separation_J_per_m2": "The energy to part the interface into two relaxed slabs, with the film still strained.", "shortest_distance_across_A": "The shortest distance between an atom of the substrate and one of the film.", "interface_dipole_eV": "How far joining raises the film's levels against the substrate's, from where a common vacuum level puts them."}, "search": ["the learned potential PET-MAD, with D3's dispersion, relaxed 32 placings of 2 pairs of endings, and has a work of separation of 1.56 J/m² for this one", "CaF₂ ends, before relaxing and in one cell of its face, in F, Ca at 0.8 Å, F at 1.6 Å", "Ti₂AlC ends, before relaxing and in one cell of its face, in Ti, C at 1.1 Å, Ti at 2.3 Å"], "other_endings": ["in the same DFT with Ti₂AlC ending in Al, Ti at 2.3 Å, which ranks 0.81 J/m² behind: electron barrier 2.07 eV, hole barrier 7.42 eV, dipole +2.01 eV and work of separation 0.20 J/m², with a bare work function of 4.24 eV for Ti₂AlC and Al–F nearest across (its joined cell's furthest atom, of F, moved 0.61 Å)"], "bonding": "shortest distance across 2.23 Å (Ti–F, the film's atom first); contacts within 1.17 times their covalent radii and 0.7 Å of both atoms' shortest: Ti–F 17.6 per nm² at 2.23–2.30 Å, Ti–Ca 5.9 per nm² at 3.75–3.81 Å", "structure": {"cell_A": [[7.675, 0.0, 0.0], [-3.837, 6.647, 0.0], [0.0, 0.0, 44.8]], "symbols": "F Ca F F Ca F F Ca F F Ca F F Ca F F Ca F F Ca F F Ca F F Ca F F Ca F F Ca F F Ca F F Ca F F Ca F F Ca F F Ca F F Ca F F Ca F F Ca F F Ca F F Ca F F Ca F F Ca F F Ca F Al Ti C Ti Al Ti C Ti Al Ti C Ti Al Ti C Ti Al Ti C Ti Al Ti C Ti Al Ti C Ti Al Ti C Ti Al Ti C Ti Al Ti C Ti Al Ti C Ti Al Ti C Ti Al Ti C Ti Al Ti C Ti", "substrate_atoms": 72, "positions_from_the_learned_potential_A": [[0.0, 0.0, 6.8], [1.92, 1.11, 7.61], [0.0, 2.22, 8.4], [1.92, 1.11, 9.94], [-0.0, 2.21, 10.73], [3.84, 6.64, 11.51], [0.0, 2.22, 13.09], [0.0, 0.0, 13.87], [1.92, 1.11, 14.65], [0.0, 0.0, 16.22], [1.92, 1.11, 17.0], [0.0, 2.22, 17.78], [1.93, 1.11, 19.42], [-0.0, 2.22, 20.07], [7.67, 0.0, 20.95], [-0.05, 2.16, 22.61], [3.8, 6.64, 23.18], [0.97, 1.15, 24.91], [-1.91, 3.33, 6.8], [0.0, 4.43, 7.61], [-1.91, 5.54, 8.4], [0.0, 4.43, 9.94], [-1.92, 5.54, 10.73], [5.76, 3.32, 11.51], [-1.92, 5.54, 13.09], [-1.92, 3.32, 13.87], [0.0, 4.43, 14.65], [-1.92, 3.32, 16.22], [-0.0, 4.43, 17.0], [-1.92, 5.54, 17.78], [0.0, 4.44, 19.41], [-1.91, 5.55, 20.07], [-1.92, 3.36, 21.01], [-1.94, 5.64, 22.62], [-1.87, 3.42, 23.29], [0.01, 4.43, 24.02], [3.84, 0.0, 6.8], [5.76, 1.11, 7.61], [3.84, 2.22, 8.4], [5.76, 1.11, 9.94], [3.83, 2.21, 10.73], [0.0, 6.64, 11.51], [3.84, 2.22, 13.09], [3.84, -0.0, 13.87], [5.76, 1.11, 14.65], [3.84, -0.0, 16.22], [5.76, 1.11, 17.0], [3.84, 2.22, 17.78], [5.75, 1.12, 19.42], [3.84, 2.22, 20.09], [0.02, 6.65, 21.03], [3.86, 2.23, 22.68], [0.03, 6.6, 23.33], [5.96, 0.17, 24.89], [1.92, 3.33, 6.8], [3.84, 4.43, 7.61], [1.92, 5.54, 8.4], [3.84, 4.43, 9.94], [1.92, 5.54, 10.73], [1.92, 3.32, 11.51], [1.92, 5.54, 13.09], [1.92, 3.32, 13.87], [3.84, 4.43, 14.65], [1.92, 3.32, 16.22], [3.84, 4.43, 17.0], [1.92, 5.54, 17.78], [3.83, 4.42, 19.42], [1.91, 5.53, 20.07], [1.9, 3.3, 21.02], [1.99, 5.5, 22.58], [1.86, 3.32, 23.31], [4.32, 5.02, 24.85], [5.96, 0.2, 38.0], [4.31, 0.52, 35.72], [5.41, 1.78, 34.53], [5.96, 0.2, 33.34], [4.31, 0.52, 31.04], [5.96, 0.2, 28.77], [5.41, 1.8, 27.59], [4.33, 0.54, 26.44], [-0.62, 5.9, 38.0], [-2.27, 6.22, 35.72], [2.67, 0.84, 34.53], [-0.62, 5.9, 33.34], [-2.27, 6.22, 31.04], [-0.61, 5.89, 28.75], [2.67, 0.83, 27.59], [-2.24, 6.23, 26.39], [1.57, 4.0, 38.0], [-0.07, 4.32, 35.72], [1.02, 5.58, 34.53], [1.57, 4.0, 33.34], [-0.08, 4.32, 31.04], [1.55, 4.0, 28.75], [1.02, 5.58, 27.55], [-0.07, 4.33, 26.27], [4.32, 4.95, 38.0], [2.67, 5.27, 35.72], [3.76, 6.53, 34.53], [4.31, 4.95, 33.34], [2.66, 5.27, 31.04], [4.31, 4.96, 28.76], [3.76, 6.54, 27.54], [2.66, 5.25, 26.39], [-1.17, 3.05, 38.0], [4.86, 3.37, 35.72], [-1.72, 4.63, 34.53], [-1.17, 3.05, 33.34], [4.85, 3.37, 31.04], [-1.17, 3.07, 28.74], [-1.72, 4.64, 27.53], [4.82, 3.38, 26.4], [1.03, 1.15, 38.0], [-0.62, 1.47, 35.72], [0.47, 2.73, 34.53], [1.02, 1.15, 33.34], [-0.63, 1.47, 31.04], [1.01, 1.16, 28.77], [0.47, 2.74, 27.53], [-0.65, 1.5, 26.39], [3.77, 2.1, 38.0], [2.12, 2.42, 35.72], [3.22, 3.68, 34.53], [3.76, 2.1, 33.34], [2.11, 2.42, 31.04], [3.76, 2.11, 28.78], [3.2, 3.69, 27.58], [2.14, 2.38, 26.41]], "relaxed_positions_A": [[0.0, 0.0, 6.8], [1.92, 1.11, 7.61], [0.0, 2.22, 8.4], [1.92, 1.11, 9.94], [-0.0, 2.21, 10.73], [3.84, 6.64, 11.51], [0.0, 2.22, 13.09], [0.0, 0.0, 13.87], [1.92, 1.11, 14.65], [0.0, 0.0, 16.22], [1.92, 1.11, 17.0], [0.0, 2.22, 17.78], [1.93, 1.1, 19.34], [-0.04, 2.22, 20.13], [7.67, -0.0, 20.83], [-0.18, 2.01, 22.51], [3.82, 6.63, 23.21], [1.03, 1.17, 24.89], [-1.91, 3.33, 6.8], [0.0, 4.43, 7.61], [-1.91, 5.54, 8.4], [0.0, 4.43, 9.94], [-1.92, 5.54, 10.73], [5.76, 3.32, 11.51], [-1.92, 5.54, 13.09], [-1.92, 3.32, 13.87], [0.0, 4.43, 14.65], [-1.92, 3.32, 16.22], [0.0, 4.43, 17.0], [-1.92, 5.54, 17.78], [-0.0, 4.43, 19.34], [-1.89, 5.56, 20.13], [-1.97, 3.36, 20.91], [-2.0, 5.81, 22.51], [-1.89, 3.5, 23.24], [-0.01, 4.42, 22.6], [3.84, 0.0, 6.8], [5.76, 1.11, 7.61], [3.84, 2.22, 8.4], [5.76, 1.11, 9.94], [3.83, 2.21, 10.73], [0.0, 6.64, 11.51], [3.84, 2.22, 13.09], [3.84, 0.0, 13.87], [5.76, 1.11, 14.65], [3.84, 0.0, 16.22], [5.76, 1.11, 17.0], [3.84, 2.22, 17.78], [5.75, 1.12, 19.34], [3.84, 2.21, 20.13], [0.06, 6.67, 20.91], [3.84, 2.22, 22.53], [0.13, 6.52, 23.24], [6.05, 0.26, 24.88], [1.92, 3.33, 6.8], [3.84, 4.43, 7.61], [1.92, 5.54, 8.4], [3.84, 4.43, 9.94], [1.92, 5.54, 10.73], [1.92, 3.32, 11.51], [1.92, 5.54, 13.09], [1.92, 3.32, 13.87], [3.84, 4.43, 14.65], [1.92, 3.32, 16.22], [3.84, 4.43, 17.0], [1.92, 5.54, 17.78], [3.83, 4.42, 19.34], [1.92, 5.5, 20.12], [1.9, 3.25, 20.91], [2.17, 5.46, 22.5], [1.74, 3.25, 23.23], [4.33, 5.06, 24.86], [6.0, 0.25, 38.01], [4.35, 0.57, 35.74], [5.45, 1.83, 34.54], [6.0, 0.25, 33.35], [4.35, 0.57, 31.06], [6.01, 0.26, 28.75], [5.44, 1.85, 27.55], [4.37, 0.58, 26.4], [-0.58, 5.95, 38.01], [-2.23, 6.26, 35.74], [2.71, 0.88, 34.54], [-0.58, 5.95, 33.35], [-2.23, 6.27, 31.06], [-0.58, 5.95, 28.76], [2.71, 0.89, 27.55], [-2.18, 6.26, 26.36], [1.62, 4.05, 38.01], [-0.03, 4.37, 35.74], [1.06, 5.63, 34.54], [1.61, 4.05, 33.35], [-0.04, 4.37, 31.06], [1.61, 4.05, 28.76], [1.06, 5.64, 27.55], [-0.04, 4.37, 26.38], [4.36, 5.0, 38.01], [2.71, 5.32, 35.74], [3.8, 6.58, 34.54], [4.35, 5.0, 33.35], [2.7, 5.32, 31.06], [4.34, 5.02, 28.75], [3.8, 6.59, 27.48], [2.67, 5.28, 26.35], [-1.13, 3.1, 38.01], [4.9, 3.42, 35.74], [-1.68, 4.68, 34.54], [-1.13, 3.1, 33.35], [4.9, 3.42, 31.06], [-1.13, 3.11, 28.76], [-1.68, 4.69, 27.55], [4.88, 3.44, 26.4], [1.07, 1.2, 38.01], [-0.58, 1.52, 35.74], [0.52, 2.78, 34.54], [1.06, 1.2, 33.35], [-0.59, 1.52, 31.06], [1.05, 1.19, 28.75], [0.51, 2.79, 27.55], [-0.61, 1.57, 26.36], [3.81, 2.15, 38.01], [2.16, 2.47, 35.74], [3.26, 3.73, 34.54], [3.8, 2.15, 33.35], [2.15, 2.47, 31.06], [3.8, 2.16, 28.76], [3.25, 3.74, 27.55], [2.15, 2.45, 26.4]], "largest_force_eV_per_A": 0.052}, "notes_on_the_results": {"warnings": ["The joined cell has rearranged, moving an atom of F in CaF₂ by 1.5 Å, and another search could end elsewhere."]}, "run_times": ["structure search with the learned potential PET-MAD and D3 (128 atoms): 380 s on 16 vCPUs (AMD EPYC).", "r²SCAN+rVV10 potentials and edges of a bulk crystal in our DFT code (3 atoms): 9 s on 16 vCPUs (Intel Xeon).", "HSE06 band edges of a bulk crystal in our DFT code (3 atoms): 5 s on 16 vCPUs (Intel Xeon).", "r²SCAN+rVV10 relaxation of a slab in our DFT code, 5 runs (56 to 128 atoms): 78 to 1,605 s each on 16 vCPUs (AMD EPYC).", "r²SCAN+rVV10 single point of a slab in our DFT code, 5 runs (56 to 128 atoms): 62 to 398 s each on 16 vCPUs (AMD EPYC, Intel Xeon)."]}